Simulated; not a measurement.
{"property": "segregation of a dopant, solute or vacancy to a planar fault", "host": "SiC", "host_structure": "4H", "fault": "quadruple Shockley stacking fault (4,4) on (0 0 0 1)", "guest": "Se on a site of Si, neutral", "series": ["Guests on sites of Si at the quadruple Shockley stacking fault (4,4) on (0 0 0 1) in 4H-SiC"], "definition": "A segregation energy is that of the cell with the guest at a site, less that with it at the reference, 13.5 Å from the fault's middle. A negative one means that the fault binds the guest. The fault's numbers are Zhdanov's, counted towards the Si face. The record is for this charge alone, which needn't be the stable one. The perfect crystal has two unlike sites, and the reference is the lower, which is cubic. Far from the fault the hexagonal one lies 0.284 eV higher in r²SCAN, and that much of such a site's energy isn't the fault's doing.", "method": "r²SCAN in VASP 6.6.1, with plane waves and PAW, in a fixed periodic cell of 288 sites, in which the faults lie 30 Å apart and the guest 10.7 Å from its images. The learned potential PET-MAD, which knows no charge, relaxed 24 starts, with the guest or its neighbours pushed off each site. r²SCAN relaxed every atom, from each ideal site, and from six pushes of the guest or a neighbour, shaken and without symmetry. It took the PAW files C, Si and Se, and our own optimiser moved the atoms. Any Bader charges are critic2's, on VASP's grid, and any moments are within the PAW spheres. The plane waves had a cutoff of 500 eV, with Gaussian smearing of 0.01 eV, and energies are taken to zero width. The k-mesh was 2×2×1, shifted off Γ. Each final structure was run with and without spin, unless it had closed shells and a gap of over 0.4 eV, and the lower state kept. HSE06 and PBEsol repeated the main sites as single points on r²SCAN's structures, at 500 and 500 eV. The structures were scaled by 1.001 for PBEsol, which brings the pure host to that functional's own volume. HSE06 began from r²SCAN's spin, at the one k-point (¼, ¼, ¼) and with a coarser grid for the orbitals, and its energies add r²SCAN's change from those to its own mesh and grid. There is no spin–orbit coupling, and no vibration or temperature. Neighbours are listed out to 2.30 Å, or to 1.22 times the nearest one's distance if that is more. The clean fault's and the perfect crystal's values are from smaller cells, with their own meshes and cutoffs.", "known_errors": "No segregation energy has been checked against a measurement. Wider or longer cells moved ten guests' energies by 0.003 eV (3%) on average, and at most by 0.019. A search with about three times the starts, and harder shakes, changed one of 32 cases drawn at random by over 0.01 eV: an interstitial H, by 0.08. None of those guests had a lone pair. Any checks and tests that are quoted were made in another program, our DFT code, on like cells. On 33 cases in semiconductors, the two programs' segregation energies differed on average by 0.005 eV (2%) in r²SCAN and 0.004 (2%) in HSE06, and at most by 0.04 of 1.5 eV.", "doubts": ["Some of these results are doubtful; see the notes after them."], "lowest_site_near_the_fault": {"height_ang": 1.57}, "sites": [{"height_ang": -0.95, "r2SCAN": {"without_the_guest": {"stacking": "hexagonal", "neighbours_ang": "3 C at 1.885, 1 C at 1.893"}, "neighbours_ang": "3 C at 1.954", "move_off_the_site_ang": 0.53, "bader_charge_e": 0.4, "gap_on_a_mesh_that_misses_the_band_edges_eV": 0.86}}, {"height_ang": 1.57, "r2SCAN": {"without_the_guest": {"stacking": "cubic", "neighbours_ang": "4 C at 1.884"}, "neighbours_ang": "3 C at 1.983, 1 C at 2.416", "move_off_the_site_ang": 0.06, "bader_charge_e": 0.7, "gap_on_a_mesh_that_misses_the_band_edges_eV": 0.55}}, {"height_ang": -3.46, "r2SCAN": {"without_the_guest": {"stacking": "cubic", "neighbours_ang": "4 C at 1.884"}, "neighbours_ang": "3 C at 1.942", "move_off_the_site_ang": 0.51, "bader_charge_e": 0.4, "gap_on_a_mesh_that_misses_the_band_edges_eV": 0.91}}, {"height_ang": 4.09, "r2SCAN": {"without_the_guest": {"stacking": "cubic", "neighbours_ang": "3 C at 1.883, 1 C at 1.888"}, "neighbours_ang": "2 C at 1.948, 1 C at 1.952", "move_off_the_site_ang": 0.5, "bader_charge_e": 0.4, "gap_on_a_mesh_that_misses_the_band_edges_eV": 0.9}}, {"height_ang": -13.53, "role": "the reference", "stands_at_eV": 0.0, "r2SCAN": {"without_the_guest": {"stacking": "cubic", "neighbours_ang": "4 C at 1.884"}, "neighbours_ang": "3 C at 1.990, 1 C at 2.408", "move_off_the_site_ang": 0.06, "bader_charge_e": 0.7, "gap_on_a_mesh_that_misses_the_band_edges_eV": 0.62}}, {"height_ang": 14.15, "r2SCAN": {"without_the_guest": {"stacking": "hexagonal", "neighbours_ang": "3 C at 1.885, 1 C at 1.892"}, "neighbours_ang": "1 C at 2.088, 1 C at 2.115, 1 C at 2.121, 1 C at 2.127", "move_off_the_site_ang": 0.03, "bader_charge_e": 0.7, "gap_on_a_mesh_that_misses_the_band_edges_eV": 0.42}}], "relaxation_volume_at_the_reference_from_the_cell's_pressure_r2SCAN_ang3": 8.8, "clean_fault_r2SCAN": {"energy_mJ_per_m2": -4.2, "expansion_along_the_normal_ang": -0.015, "volume_for_each_site_ang3": 10.31}, "perfect_crystal_r2SCAN": {"space_group": "P6_3mc (186)", "unstrained_cell_to_which_the_indices_refer": {"a_ang": 3.076, "b_ang": 3.076, "c_ang": 10.071, "alpha": 90.0, "beta": 90.0, "gamma": 120.0}, "bulk_modulus_at_fixed_shape_and_sites_GPa": 228, "unstrained_gap_on_its_own_denser_mesh_eV": 2.61}, "structures_r2SCAN": {"about": "The atoms are those nearest the guest, in Å from it, with z along the fault's normal.", "cell_ang": [[9.228, -5.328, 0.0], [0.0, 10.655, 0.0], [0.0, 0.0, 30.199]], "at_a_height_of_-0.95_ang": ["Se 0.000 0.000 0.000", "C -1.688 -0.975 -0.131", "C 0.000 1.950 -0.131", "C 1.688 -0.975 -0.130", "C 0.000 -0.001 2.492", "Si -1.543 -0.891 -2.031", "Si 0.000 1.781 -2.031", "Si 1.543 -0.891 -2.030", "Si 1.568 2.697 0.560", "Si 3.120 0.008 0.560", "Si -1.552 -2.707 0.559", "Si 1.552 -2.707 0.559", "Si -3.120 0.008 0.559", "Si -1.568 2.697 0.559", "C -1.551 0.895 -2.626", "C 0.000 -1.791 -2.626", "C 1.551 0.895 -2.626"], "at_the_reference": ["Se 0.000 0.000 0.000", "C -1.623 0.937 -0.667", "C 1.624 0.936 -0.667", "C 0.001 0.020 1.992", "C 0.001 -2.262 -0.824", "Si -1.554 2.675 -0.015", "Si 1.556 2.675 -0.015", "Si -1.558 -0.939 2.506", "Si 1.560 -0.939 2.505", "Si -3.097 -0.064 -0.025", "Si 3.099 -0.064 -0.025", "Si 0.001 1.797 2.534", "Si -1.542 0.840 -2.573", "Si 1.544 0.840 -2.573", "C 0.001 -0.076 -3.145", "Si -1.541 -2.787 -0.062", "Si 1.544 -2.786 -0.062", "Si 0.001 -1.925 -2.577"]}, "notes_on_the_results": {"doubts": ["The lowest form found isn't the same at every site, so a lower one may have been missed at some.", "The guest or a neighbour lies off its site at the reference, and some sites have another form or direction, which feels its images differently. In five such cases, our DFT code's r²SCAN energies in a cell with twice the sites differed by 0.01 to 0.04 eV (2 to 28%) at the main site, and by up to 0.09 eV at others."]}, "run_times": ["r²SCAN relaxation of the perfect crystal, in VASP (8 atoms): 614 s on 16 vCPUs (AMD EPYC).", "r²SCAN relaxation of a fault, with single points of it and of the perfect crystal, in VASP (24 atoms): 314 s on 32 vCPUs (AMD EPYC).", "a search of a guest's sites and forms on the learned potential PET-MAD (288 atoms): 185 s on 16 vCPUs (AMD EPYC).", "r²SCAN runs of the wide cell without a guest, in VASP, 2 runs (288 atoms): 880 to 7,071 s each on 32 vCPUs (AMD EPYC).", "r²SCAN relaxation and single point of a guest at one site, in VASP, 42 runs (288 atoms): 2,841 to 17,772 s each on 32 vCPUs (AMD EPYC, Intel Xeon).", "HSE06 single points on r²SCAN's structures, in VASP, 3 runs (288 atoms): 2,554 to 3,001 s each on 32 vCPUs (AMD EPYC).", "PBEsol search for the perfect crystal's volume, in VASP (8 atoms): 41 s on 16 vCPUs (AMD EPYC).", "PBEsol single points on r²SCAN's structures, in VASP, 3 runs (288 atoms): 419 to 493 s each on 32 vCPUs (AMD EPYC)."]}